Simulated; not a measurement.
{"property": "how strain changes a point defect's energies", "host": "rhombohedral LaAlO3", "formula": "LaAlO3", "defect": "N on a site of O paired with a vacancy of La", "symbol": "N_O–v_La", "method": "Plane-wave PAW DFT, in a supercell of 160 sites with one k-point away from Γ, Gaussian smearing of 0.01 eV and no symmetry, at 0 K and without vibrations, dispersion or spin–orbit coupling. Each charge starts from its own lowest site, structure and spin, which a search of many sites, rebonded shapes and random moves had found in r²SCAN and HSE06, without strain and with an older build. HSE06 relaxed the atoms to 0.005 eV/Å without strain, and to 0.01 at each strain of the series. DD-r²SCAN and r²SCAN each moved the atoms again, without strain. Each method has its own lattice and elastic constants, and its cutoff's middle is 510 eV in HSE06, 570 eV in DD-r²SCAN and 570 eV in r²SCAN. DD-r²SCAN is a dielectric-dependent global hybrid on r²SCAN, whose 22.6% of exact exchange is the inverse of r²SCAN's optical permittivity. Each relaxed cell was searched for lower electronic states, with an open shell's net spin held. A strained one starts from the unstrained structure and magnetic order, so another form may come lower under strain. Dipoles come from the stress less the perfect supercell's, averaged over the defect's own symmetry. Charged formation energies have Kumagai and Oba's correction, with r²SCAN's static permittivity and its slope in the strain. Their dipoles take the band edge's own slope, in place of the program's estimated offset.", "known_error": "Against measurements, and as a share of their mean size, HSE06 missed the volumes of 12 dopants in Si, Ge, GaAs and diamond by 20% on average, the pressure shifts of 16 levels in Si, Ge, GaAs and InP by 19%, and the traceless dipoles of 6 defects in Si and diamond by 26%, with every clear sign right. Most of those levels' shifts are largely the band's own. No other host was checked, and so no oxide or nitride.", "definitions": "Strain and stress are positive in tension. The conventional cell's a lies along x and its b in the plane of x and y, and tensors are listed as xx, yy, zz, yz, xz and xy. The elastic dipole is minus the formation energy's slope in the strain, with the atoms' chemical potentials fixed. The relaxation volume is that energy's slope in the pressure, where 1 Å³ is 6.24 meV/GPa. It's the crystal's change of volume at a fixed number of sites. An atom's listed neighbours are only its nearest, and may leave out bonds that are over about a tenth longer. So these volumes and the series leave out the new site that a vacancy's atom may take elsewhere, which its formation volume and enthalpy would include. A charged defect's values depend on where its electrons go, and have the Fermi level tied to the valence band's top unless they name the conduction band. Where a strain splits either edge, dipoles and slopes take its mean, while the series takes the highest valence state and the lowest conduction one. Under biaxial strain the crystal is a film on the named plane with a free face, and under uniaxial stress a bar along the named direction with free sides, both by linear elasticity. Slopes are for the printed orientation under each equivalent plane or direction. The series takes at each sign the one that lowers the energy most, as if the defect could turn. Each charge is oriented and turned by itself, so the difference of two charges' printed slopes needn't be a level's. The values hold only for the printed form and its copies under the host's symmetry. Any form on an unlike site or along an unlike bond wasn't strained, though it can lie close in energy and have slopes of the other sign.", "notes": ["This host's stress is far from linear in a strain of 1%, so its elastic constants, and the volumes and slopes that rest on them, are rough.", "By the search it can also take the charge -4 and +3, at which it wasn't strained.", "All the methods share a supercell and k-point that needn't have the host's symmetry. Where an unpaired electron has nearly equal orbitals to choose from, that can pick one or turn the dipole.", "At a uniaxial strain of +1% in HSE06, the charge +2 may have changed its form, as its energy is 17 meV higher than the stresses account for.", "The series has no value for the charge +2 at a biaxial strain of -2%, since the whole supercell distorted, so the strained host may not be stable around it.", "At a uniaxial strain of +1% in HSE06, the charge +1 may have changed its form, as its energy is 18 meV higher than the stresses account for.", "The series has no value for the charge +1 at a biaxial strain of -2%, since the whole supercell distorted, so the strained host may not be stable around it.", "At a biaxial strain of -2% in HSE06, the charge -3 may have changed its form, as an atom moved 0.16 Å and its energy is 226 meV higher than the stresses account for.", "The series has no value for the charge -3 at a biaxial strain of -1%, since the whole supercell distorted, so the strained host may not be stable around it."], "host_crystal": {"space_group": "R-3c", "a_b_c_Å": {"HSE06": [5.359, 5.359, 13.07], "DD-r²SCAN": [5.341, 5.341, 13.046], "r²SCAN": [5.369, 5.369, 13.111]}, "volume_per_atom_Å3": {"HSE06": 10.83, "DD-r²SCAN": 10.74, "r²SCAN": 10.91}, "bulk_modulus_GPa": {"HSE06": 200, "DD-r²SCAN": 211, "r²SCAN": 200}, "elastic_constants_in_HSE06_GPa": {"C11": 333, "C12": 166, "C13": 95, "C14": 47, "C24": -47, "C33": 425, "C44": 115, "C56": 47, "C66": 83}, "band_gap_eV": {"HSE06": 5.46, "DD-r²SCAN": 6.22, "r²SCAN": 4.39}, "gap_under_pressure_meV_per_GPa": {"HSE06": -9.1, "DD-r²SCAN": -8.3, "r²SCAN": -5.9}, "dipole_to_add_per_unit_charge_for_the_conduction_band_in_HSE06_eV": [-3.9, -3.9, 2.6, 0.0, 0.0, 0.0]}, "states": [{"charge": 2, "net_spin_μB": 0, "structure_in_HSE06": {"point_group_within_0.1_Å": "1", "in_words": "One N lies between the sites, with 2 O at 1.26 Å. A site of La, which in the perfect crystal has 12 neighbours at a mean 2.68 Å, is empty, with 2 O at 2.09 to 2.11 Å and 9 O at 2.68 to 3.01 Å from its middle. A site of O, which in the perfect crystal has 6 neighbours at a mean 2.42 Å, is empty, with 2 Al at 2.11 to 2.12 Å and 3 La at 2.73 to 2.93 Å from its middle. The host's other largest moves are O by 0.58 Å and O by 0.42 Å.", "nearest_atoms_Å": ["N -1.07 0.69 -0.41", "O -1.15 -0.02 -1.45", "O -2.18 0.65 0.17", "Al 2.72 -0.69 -1.00", "Al -0.26 -2.44 1.41", "O -0.19 2.39 -2.11", "O 2.73 0.69 0.20", "O -0.25 -0.86 2.35", "O -1.61 -1.85 0.23", "O -1.55 3.26 0.21", "O 1.24 3.08 0.21", "La 2.58 -0.71 2.42", "O 1.46 0.12 -2.08", "O 1.37 1.45 2.49", "La -0.10 -2.49 -2.06", "O -1.41 1.74 2.50", "La 2.62 -3.95 0.22"]}, "Bader_charges_and_volumes_in_HSE06": "N +0.67 e and 9.4 Å³; the perfect host's Al +2.59 e and 3.1 Å³; the perfect host's La +2.19 e and 16.3 Å³; the perfect host's O -1.59 e and 11.6 Å³", "elastic_dipole_eV": {"HSE06": [4.7, 13.2, 7.8, -1.1, -1.0, 4.4], "DD-r²SCAN": [5.2, 13.8, 6.8, -1.0, -0.7, 4.1], "r²SCAN": [4.4, 12.6, 6.1, -0.8, -0.6, 3.8]}, "relaxation_volume_Å3": {"HSE06": 6.9, "DD-r²SCAN": 6.6, "r²SCAN": 6.2}, "relaxation_volume_with_the_Fermi_level_at_the_conduction_band_Å3": {"HSE06": 4.0, "DD-r²SCAN": 3.9, "r²SCAN": 4.3}, "slopes_of_the_formation_energy": {"meV_per_%_of_biaxial_strain": {"(0 0 1)": {"HSE06": -144, "DD-r²SCAN": -160, "r²SCAN": -143}}, "meV_per_%_of_strain_under_uniaxial_stress": {"[1 0 0]": {"HSE06": 28, "DD-r²SCAN": 22, "r²SCAN": 27}, "[1 1 0]": {"HSE06": -127, "DD-r²SCAN": -126, "r²SCAN": -116}, "[0 1 0]": {"HSE06": 4, "DD-r²SCAN": -9, "r²SCAN": -7}}}}, {"charge": 1, "net_spin_μB": 1, "structure_in_HSE06": {"point_group_within_0.04_Å": "1", "in_words": "One N lies between the sites, with 2 O at 1.35 to 1.37 Å and 1 La at 2.69 Å. A site of La, which in the perfect crystal has 12 neighbours at a mean 2.68 Å, is empty, with 1 O at 2.16 Å, 1 O at 2.39 Å and 9 O at 2.64 to 2.97 Å from its middle. A site of O, which in the perfect crystal has 6 neighbours at a mean 2.42 Å, is empty, with 2 Al at 2.09 to 2.10 Å, 2 La at 2.65 to 2.76 Å and 1 La at 2.92 Å from its middle. The host's other largest moves are O by 0.42 Å, O by 0.38 Å and O by 0.33 Å. The largest moments, in μB, are 0.57 on N, 0.16 on O and 0.16 on O.", "nearest_atoms_Å": ["N 0.68 -0.33 0.08", "O 1.56 0.04 -0.89", "O 1.34 -1.25 0.81", "Al 0.33 0.78 -2.37", "Al -2.52 -0.99 0.10", "O 0.29 -0.95 -2.98", "O -2.29 -2.32 -1.20", "O 1.63 2.90 1.03", "La 0.27 -2.66 -1.19", "O -1.28 -1.90 1.16", "O -2.42 0.56 1.06", "O 0.14 2.22 -1.28", "La -2.43 -0.97 -3.37", "O -1.02 1.54 3.30", "O 0.17 -0.99 3.31", "O 1.77 1.34 3.35", "O -1.18 3.08 0.99", "O 3.24 0.58 1.09", "La -2.39 2.23 -1.07"]}, "Bader_charges_and_volumes_in_HSE06": "N +0.24 e and 11.6 Å³", "elastic_dipole_eV": {"HSE06": [0.2, 4.8, 6.8, 2.5, -0.8, 5.0], "DD-r²SCAN": [1.9, 5.3, 5.1, 2.5, -0.9, 4.0], "r²SCAN": [1.3, 4.6, 4.9, 2.3, -0.8, 3.9]}, "relaxation_volume_Å3": {"HSE06": 3.1, "DD-r²SCAN": 3.1, "r²SCAN": 2.8}, "relaxation_volume_with_the_Fermi_level_at_the_conduction_band_Å3": {"HSE06": 1.6, "DD-r²SCAN": 1.8, "r²SCAN": 1.9}, "slopes_of_the_formation_energy": {"meV_per_%_of_biaxial_strain": {"(0 0 1)": {"HSE06": -19, "DD-r²SCAN": -50, "r²SCAN": -36}}, "meV_per_%_of_strain_under_uniaxial_stress": {"[1 0 0]": {"HSE06": 47, "DD-r²SCAN": 30, "r²SCAN": 33}, "[1 1 0]": {"HSE06": -102, "DD-r²SCAN": -90, "r²SCAN": -86}, "[0 1 0]": {"HSE06": 42, "DD-r²SCAN": 25, "r²SCAN": 29}}}}, {"charge": -3, "net_spin_μB": 1, "structure_in_HSE06": {"point_group_within_0.04_Å": "2", "in_words": "One N has 2 Al at 1.91 Å and 2 La at 2.58 Å, and lies on a site of O, which in the perfect crystal has 6 neighbours at a mean 2.42 Å. A site of La, which in the perfect crystal has 12 neighbours at a mean 2.68 Å, is empty, with 1 N at 2.52 Å and 11 O at 2.69 to 2.93 Å from its middle. The largest moments, in μB, are 0.73 on N.", "nearest_atoms_Å": ["N 0.64 -1.10 0.00", "Al 2.05 -0.42 -1.10", "Al -0.66 -1.99 1.10", "La 1.97 -0.43 2.10", "La -0.61 -1.92 -2.10", "O 0.70 3.42 0.03", "O -3.31 1.10 -0.03", "O -1.94 2.00 2.25", "O -0.76 2.68 -2.25", "O 0.85 1.73 2.26", "O -1.93 0.13 -2.26", "O -0.80 -0.56 2.33", "O 2.30 1.14 -0.06", "O -2.14 -1.42 0.06", "O 0.88 0.41 -2.33", "O -2.08 3.61 0.00"]}, "Bader_charges_and_volumes_in_HSE06": "N -1.55 e and 14.3 Å³", "elastic_dipole_eV": {"HSE06": [0.2, 3.0, 8.2, 0.0, 0.1, -2.4], "DD-r²SCAN": [0.5, 3.2, 8.3, 0.0, -0.1, -2.3], "r²SCAN": [0.0, 2.6, 7.2, 0.1, 0.1, -2.3]}, "relaxation_volume_Å3": {"HSE06": 2.9, "DD-r²SCAN": 3.0, "r²SCAN": 2.6}, "relaxation_volume_with_the_Fermi_level_at_the_conduction_band_Å3": {"HSE06": 7.3, "DD-r²SCAN": 6.9, "r²SCAN": 5.4}, "slopes_of_the_formation_energy": {"meV_per_%_of_biaxial_strain": {"(0 0 1)": {"HSE06": 5, "DD-r²SCAN": -1, "r²SCAN": 5}}, "meV_per_%_of_strain_under_uniaxial_stress": {"[1 0 0], [1 1 0]": {"HSE06": 23, "DD-r²SCAN": 20, "r²SCAN": 22}, "[0 1 0]": {"HSE06": -42, "DD-r²SCAN": -41, "r²SCAN": -40}}}}], "levels": [{"transition": "(+2/+1)", "notes": ["These charges' lowest forms are different centres, on unlike sites, along unlike axes or with their parts exchanged. So this level and its shifts hold only if the defect can move from one to the other."], "above_the_valence_band_eV": {"HSE06": 1.4, "DD-r²SCAN": 1.61, "r²SCAN": 0.58}, "growth_of_its_distance_from_the_valence_band_meV_per_GPa": {"HSE06": -24, "DD-r²SCAN": -22, "r²SCAN": -21}, "growth_of_its_distance_from_the_conduction_band_meV_per_GPa": {"HSE06": 15, "DD-r²SCAN": 13, "r²SCAN": 15}}, {"transition": "(+1/-3)", "notes": ["These charges' lowest forms are different centres, on unlike sites, along unlike axes or with their parts exchanged. So this level and its shifts hold only if the defect can move from one to the other."], "above_the_valence_band_eV": {"HSE06": 2.02, "DD-r²SCAN": 2.38, "r²SCAN": 1.17}, "growth_of_its_distance_from_the_valence_band_meV_per_GPa": {"HSE06": 0, "DD-r²SCAN": 0, "r²SCAN": 0}, "growth_of_its_distance_from_the_conduction_band_meV_per_GPa": {"HSE06": -9, "DD-r²SCAN": -8, "r²SCAN": -5}}], "agreement_of_the_methods": "Each of the defect's volumes and slopes has 3 methods. Of the 19 that aren't close to zero, they differ on the sign of 1 (the uniaxial slope for the charge +2 on [0 1 0]), and their range is a median 13% of the largest size. They agree on the order of the charges' volumes.", "series_in_HSE06": {"hydrostatic_pressure": {"volume_change_%": [-1.5, 0.0, 1.5], "pressure_GPa": [3.1, 0.0, -2.89], "band_gap_eV": [5.426, 5.456, 5.486], "charge_+2": {"change_in_formation_energy_meV": [119, 0, -136], "the_same_at_the_conduction_band_meV": [59, 0, -76], "mean_distance_from_N_to_its_2_nearest_O_Å": [1.26, 1.259, 1.259], "mean_distance_from_an_empty_site_of_La_to_its_neighbours_less_any_that_has_left_its_site_Å": [2.672, 2.693, 2.714]}, "charge_+1": {"change_in_formation_energy_meV": [52, 0, -65], "the_same_at_the_conduction_band_meV": [21, 0, -35], "mean_distance_from_N_to_its_2_nearest_O_Å": [1.361, 1.361, 1.361], "mean_distance_from_an_empty_site_of_La_to_its_neighbours_less_any_that_has_left_its_site_Å": [2.699, 2.718, 2.738]}, "charge_-3": {"change_in_formation_energy_meV": [50, 0, -55], "mean_distance_from_N_to_its_2_nearest_Al_Å": [1.904, 1.914, 1.924], "mean_distance_from_an_empty_site_of_La_to_its_neighbours_Å": [2.771, 2.789, 2.806]}, "(+2/+1)_between_different_centres_above_the_valence_band_eV": [1.335, 1.403, 1.474], "(+1/-3)_between_different_centres_above_the_valence_band_eV": [2.021, 2.021, 2.024]}, "biaxial_strain_on_(0 0 1)": {"strain_%": [-2.0, -1.0, 0.0, 1.0, 2.0], "stress_GPa": [-9.81, -4.72, 0.0, 4.4, 8.5], "volume_change_per_unit_strain": 1.55, "band_gap_eV": [5.244, 5.36, 5.456, 5.516, 5.526], "rise_of_the_valence_top_beyond_its_mean_slope_meV": [13, 3, 0, 23, 87], "charge_+2": {"change_in_formation_energy_meV": [null, 123, 0, -117, -197], "the_same_at_the_conduction_band_meV": [null, -69, 0, 2, -57], "mean_distance_from_N_to_its_2_nearest_O_Å": [null, 1.26, 1.259, 1.258, 1.258], "mean_distance_from_an_empty_site_of_La_to_its_neighbours_less_any_that_has_left_its_site_Å": [null, 2.671, 2.693, 2.714, 2.736]}, "charge_+1": {"change_in_formation_energy_meV": [null, -13, 0, -27, -64], "the_same_at_the_conduction_band_meV": [null, -109, 0, 33, 6], "mean_distance_from_N_to_its_2_nearest_O_Å": [null, 1.362, 1.361, 1.361, 1.36], "mean_distance_from_an_empty_site_of_La_to_its_neighbours_less_any_that_has_left_its_site_Å": [null, 2.7, 2.718, 2.737, 2.758]}, "charge_-3": {"change_in_formation_energy_meV": [21, null, 0, -87, -320], "mean_distance_from_N_to_its_2_nearest_Al_Å": [1.891, null, 1.914, 1.925, 1.936], "mean_distance_from_an_empty_site_of_La_to_its_neighbours_Å": [2.752, null, 2.789, 2.807, 2.825]}, "(+2/+1)_between_different_centres_above_the_valence_band_eV": [null, 1.267, 1.403, 1.494, 1.536], "(+1/-3)_between_different_centres_above_the_valence_band_eV": [null, null, 2.021, 2.006, 1.957]}, "uniaxial_stress_along_[1 0 0]_unless_another_is_named": {"strain_%": [-1.0, 0.0, 1.0], "stress_GPa": [-2.82, 0.0, 3.0], "volume_change_per_unit_strain": 0.34, "band_gap_eV": [4.99, 5.456, 5.163], "rise_of_the_valence_top_beyond_its_mean_slope_meV": [78, 0, 32], "charge_+2": {"direction": ["[1 0 0]", null, "[1 1 0]"], "change_in_formation_energy_meV": [165, 0, -32], "the_same_at_the_conduction_band_meV": [-768, 0, -619], "mean_distance_from_N_to_its_2_nearest_O_Å": [1.259, 1.259, 1.258], "mean_distance_from_an_empty_site_of_La_to_its_neighbours_less_any_that_has_left_its_site_Å": [2.686, 2.693, 2.699]}, "charge_+1": {"direction": ["[1 0 0]", null, "[1 1 0]"], "change_in_formation_energy_meV": [71, 0, -26], "the_same_at_the_conduction_band_meV": [-395, 0, -320], "mean_distance_from_N_to_its_2_nearest_O_Å": [1.361, 1.361, 1.36], "mean_distance_from_an_empty_site_of_La_to_its_neighbours_less_any_that_has_left_its_site_Å": [2.714, 2.718, 2.725]}, "charge_-3": {"direction": ["[1 0 0]", null, "[0 1 0]"], "change_in_formation_energy_meV": [-236, 0, -107], "mean_distance_from_N_to_its_2_nearest_Al_Å": [1.906, 1.914, 1.905], "mean_distance_from_an_empty_site_of_La_to_its_neighbours_Å": [2.785, 2.789, 2.793]}, "(+2/+1)_between_different_centres_above_the_valence_band_eV": [1.309, 1.403, 1.409], "(+1/-3)_between_different_centres_above_the_valence_band_eV": [1.945, 2.021, 2.001]}}, "run_times": ["HSE06 relaxation and search for lower states of the perfect supercell, in the DFT code (160 atoms): 37 s on one H200.", "HSE06 relaxation and search for lower states, in the DFT code, 3 runs (159 atoms): 34 to 36 s each on one H100.", "HSE06 relaxations and searches for lower states under strain of the perfect supercell, in the DFT code, 5 runs (160 atoms): 50 to 96 s each on one H200.", "HSE06 relaxations and searches for lower states under strain, in the DFT code, 3 runs (159 atoms): 208 to 224 s each on one H100.", "DD-r²SCAN relaxation and search for lower states of the perfect supercell, in the DFT code (160 atoms): 49 s on one H200.", "DD-r²SCAN relaxation and search for lower states, in the DFT code, 3 runs (159 atoms): 39 to 44 s each on one H100.", "r²SCAN relaxation and search for lower states of the perfect supercell, in the DFT code (160 atoms): 339 s on 8 vCPUs (AMD EPYC).", "r²SCAN relaxation and search for lower states, in the DFT code, 3 runs (159 atoms): 320 to 363 s each on 8 vCPUs (AMD EPYC 9755)."]}